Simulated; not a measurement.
{"formula": "LaTiSbO6", "space_group": "Pna2_1", "property": "orbital make-up of the electronic states", "method": {"name": "r²SCAN, with Löwdin's projections of the states", "program": "our DFT code", "known_error": "In our tests on 61 crystals, our DFT code and VASP agreed within 0.05 eV on a centre and 1 point on a share nine times in ten, but another choice of orbitals often changes a share by 10 to 60% of itself, and typically moves a centre by 0.1 eV, or by 0.3 for an early metal's d and 0.7 for a metal's p."}, "notes": ["Our DFT code projects the states on free atoms' orbitals, made orthogonal by Löwdin's method, and our own script averages over energy, so counts and shares are approximate.", "A shell's centre is the mean energy of the middle 80% of its filled states, over all its element's atoms, and its marks are the means around their 10% and 90% points. Its count includes its share of the bonds, so a formally empty shell has one too.", "What a shell has below the lowest energy that is counted, as in the 2s bands of N, O and F, is left out, so its count can be short.", "Energies are from the valence-band top, and states are counted down to −12 eV, or −17 for Sb 5s. A shell may have gaps between its marks, so its centre is a mean and needn't be a level. Weight in a distant band can pull a mark far out, and the centre too.", "The shares of the highest filled and the lowest empty state are means over any states that are degenerate with them. Those within 0.3 eV can differ, since a flatter band nearby can outweigh that state.", "The rest of the states lies in shells that aren't named, such as most elements' outer s, or in no orbital, as between the atoms. Most metals' empty p shells aren't projected on, so their neighbours' counts and shares take in part of that weight.", "The d shell of La is wide enough to take in part of the neighbours' states, so its weight in the filled states can be too high.", "The f shell of La is empty in the free atom, so its count is mixed in from other states, and its weight in the filled states depends much on the projection.", "These states are calculated without spin–orbit coupling, which would split Sb 5p.", "The remaining notes are on the crystal's structure and ground state.", "In a wide-gap oxide of Ti, V, Nb, Ta, Mo or W, the gap in r²SCAN is typically 0 to 15% below the measured edge of absorption, by our tests."], "structure": {"cell": {"a": 10.937, "b": 5.492, "c": 7.552}, "sites": [["La", "4a", 0.0407, 0.0414, 0], ["Ti", "4a", 0.1458, 0.545, 0.2525], ["Sb", "4a", 0.1419, 0.5415, 0.7452], ["O", "4a", 0.0201, 0.2811, 0.2829], ["O", "4a", 0.0282, 0.2649, 0.7136], ["O", "4a", 0.1267, 0.6473, 0.4971], ["O", "4a", 0.1441, 0.4566, 0.0011], ["O", "4a", 0.2052, 0.8704, 0.1978], ["O", "4a", 0.2168, 0.8627, 0.8033]], "relaxed_in": "r²SCAN", "starting_structure": "a guess, made by putting other elements into another crystal's structure, and relaxing or resizing it with learned potentials"}, "values": {"filled_shells": {"La 5d": {"electrons_per_atom": 1.1, "centre_eV": -2.52, "lower_mark_eV": -4.7, "upper_mark_eV": -0.9}, "La 4f": {"electrons_per_atom": 0.2, "centre_eV": -1.55, "lower_mark_eV": -3.9, "upper_mark_eV": -0.3}, "Ti 3d": {"electrons_per_atom": 1.9, "centre_eV": -2.83, "lower_mark_eV": -4.9, "upper_mark_eV": -1.2}, "Sb 5s": {"electrons_per_atom": 0.7, "centre_eV": -7.55, "lower_mark_eV": -8.3, "upper_mark_eV": -6.5}, "Sb 5p": {"electrons_per_atom": 1.0, "centre_eV": -4.44, "lower_mark_eV": -4.9, "upper_mark_eV": -2.7}, "O 2p": {"electrons_per_atom": 4.9, "centre_eV": -1.99, "lower_mark_eV": -4.7, "upper_mark_eV": -0.4}}, "shares_within_0.3_eV_of_the_valence_band_top_percent": {"O 2p": 95, "Ti 3d": 1, "La 5d": 1, "La 4f": 1, "the rest": 2}, "shares_within_0.3_eV_of_the_conduction_band_bottom_percent": {"Ti 3d": 65, "Sb 5s": 13, "O 2p": 13, "La 5d": 2, "La 4f": 1, "Sb 5p": 1, "the rest": 5}, "shares_of_the_highest_filled_state_percent": {"O 2p": 97, "Ti 3d": 1, "the rest": 1}, "shares_of_the_lowest_empty_state_percent": {"Ti 3d": 63, "Sb 5s": 16, "O 2p": 12, "La 5d": 2, "La 4f": 1, "the rest": 5}}, "ground_state": {"method": "r²SCAN", "program": "our DFT code", "energy_above_hull_meV_per_atom": 0, "magnetic_order": "none"}, "run_times": {"this_property": ["Our DFT code, r²SCAN single point with density of states (36 atoms, 60 k-points, 400-point k-mesh for the density of states): 1.8 min on 16 vCPUs (AMD EPYC)."]}}